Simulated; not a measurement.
{"formula": "Ra2AcBiO6", "space_group": "R-3", "property": "Bader charges", "method": {"name": "r²SCAN, with Bader's analysis of the density", "program": "our DFT code", "known_error": "In our tests on over 100 crystals, our DFT code's and VASP's mean charges of an element differed by 0.01 e in the median, and by about 0.3 e at most, in perchlorates, where our DFT code's match a calculation with all the electrons."}, "notes": ["A Bader charge is not an oxidation state: in a salt it's usually smaller, and in an alloy it also counts how the atoms share the space.", "Our own script averages the atoms' charges, and gives any maximum of the density on a bond between two like atoms of a non-metal or metalloid to those atoms.", "The values leave out spin–orbit coupling.", "The remaining notes are on the crystal's structure and ground state.", "Nearly all the compounds of Ra from which the hull is built are copies of like elements' compounds, so a missing competing phase is likelier than usual.", "The gap in r²SCAN is typically 20 to 30% too narrow, by our tests.", "With spin–orbit coupling a gap in r²SCAN is usually too narrow, so it needn't be nearer the real one than the gap without."], "structure": {"cell": {"a": 6.404, "c": 15.426}, "sites": [["Ra", "6c", 0, 0, 0.2475], ["Bi", "3a", 0, 0, 0], ["Ac", "3b", 0, 0, 0.5], ["O", "18f", 0.0275, 0.4583, 0.7456]], "relaxed_in": "r²SCAN", "starting_structure": "a guess, made by putting other elements into another crystal's structure, with its cell estimated from like compounds, by learned potentials and a fit to DFT's volumes"}, "values": {"mean_charges_e": {"Ra": 1.62, "Bi": 2.56, "Ac": 2.23, "O": -1.34}, "mean_basin_volumes_Å3": {"Ra": 28.0, "Bi": 12.5, "Ac": 20.5, "O": 15.6}}, "ground_state": {"method": "r²SCAN", "program": "our DFT code", "energy_above_hull_meV_per_atom": 0, "magnetic_order": "none"}, "run_times": {"this_property": ["Our DFT code, r²SCAN single point with Bader charges (10 atoms, 6×6×6 k-mesh): 22 s on 4 vCPUs (Intel Xeon)."]}}